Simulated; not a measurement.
{"formula": "Fr4Pa3O10", "space_group": "I4/mmm", "property": "Bader charges", "method": {"name": "r²SCAN, with Bader's analysis of the density", "program": "our DFT code", "known_error": "In our tests on over 100 crystals, our DFT code's and VASP's mean charges of an element differed by 0.01 e in the median, and by about 0.3 e at most, in perchlorates, where our DFT code's match a calculation with all the electrons."}, "notes": ["Sites are numbered by element in the order of the structure's list, and are given only where an element's atoms differ by 0.05 e or more.", "A Bader charge is not an oxidation state: in a salt it's usually smaller, and in an alloy it also counts how the atoms share the space.", "Our own script averages the atoms' charges, and gives any maximum of the density on a bond between two like atoms of a non-metal or metalloid to those atoms.", "Electrons between the atoms, as in an electride, count as an atom's unless the density has a maximum there.", "The values leave out spin–orbit coupling.", "The remaining notes are on the crystal's structure and ground state.", "Nearly all the compounds of Fr from which the hull is built are copies of like elements' compounds, so a missing competing phase is likelier than usual.", "Few compounds of Pa have been made, so a missing competing phase is likelier than usual."], "caution": "The crystal's structure or ground state is in some doubt; see the notes after the results.", "structure": {"cell": {"a": 4.466, "c": 33.426}, "sites": [["Fr", "4e", 0, 0, 0.2923], ["Fr", "4e", 0, 0, 0.4325], ["Pa", "2a", 0, 0, 0], ["Pa", "4e", 0, 0, 0.1338], ["O", "4c", 0, 0.5, 0], ["O", "4e", 0, 0, 0.065], ["O", "4e", 0, 0, 0.1932], ["O", "8g", 0, 0.5, 0.1343]], "relaxed_in": "r²SCAN", "starting_structure": "a guess, made by putting other elements into another crystal's structure, with its cell estimated from like compounds, by learned potentials and a fit to DFT's volumes"}, "values": {"mean_charges_e": {"Fr": 0.86, "Pa": 2.93, "O": -1.22}, "charges_of_unlike_sites_e": {"O1": -1.24, "O2": -1.22, "O3": -1.18, "O4": -1.23}, "mean_basin_volumes_Å3": {"Fr": 34.2, "Pa": 15.8, "O": 14.9}}, "ground_state": {"method": "r²SCAN", "program": "our DFT code", "energy_above_hull_meV_per_atom": 6, "magnetic_order": "none"}, "notes_on_the_results": {"notes": ["The remaining notes are on the crystal's structure and ground state.", "r²SCAN puts the filled 5f levels of protactinium too high and the empty ones too low, which can close a gap. Such salts are usually insulators, so the real crystal may well have a gap.", "Spin–orbit coupling takes the ground state's density of states at the Fermi level from 0.37 to 0.23 per eV per atom."]}, "run_times": {"this_property": ["Our DFT code, r²SCAN single point with Bader charges (17 atoms, 256 k-points): 3.1 min on 4 vCPUs (Intel Xeon)."]}}